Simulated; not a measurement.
{"title": "Diffusion of F through TiAl₃, as an interstitial", "series": ["F in intermetallic compounds, between the sites", "Light impurities in TiAl₃, between the sites"], "method": "Plane-wave PAW DFT in VASP 6.6.1, in a neutral periodic cell of the ideal crystal, of fixed size, with no spin–orbit coupling. The supercells have no spin, though PBEsol tested the guest's main structures for a moment. The learned potentials PET-MAD-S 1.6 and PET-OMat-S 1.0 proposed structures and shaped the optimiser's steps, and give none of the values. r²SCAN relaxed them with quicker settings: a coarse 2×2×2 k-mesh, a smearing of 0.2 eV, a cutoff of 400 eV, and softer PAW datasets, some with fewer semicore shells. Those also gave the guest's force constants, by central differences with the host held still. Its final energies are single points at 500 eV, with the recommended or harder datasets, on a 5×5×4 mesh in the coarse mesh's density (Harris's energy), extrapolated from a smearing of 0.1 eV to none. For those each structure was given any symmetry that it had within 0.1 Å, and stretched to those datasets' lattice, which was relaxed at 800 eV. r²SCAN+rVV10, PBEsol and RPBE gave single points at those structures on the coarse mesh, stretched to each one's own lattice (for r²SCAN+rVV10 only to first order, by the pressure), and take r²SCAN's correction for the mesh and its force constants. Each relaxed its own gases and elements.", "search": "Between them the potentials found 13 forms and tried 118 paths. r²SCAN's runs on those that could matter numbered 12 for single points, 3 for relaxations and 5 for searches for saddles. Each new saddle that converged was followed down to its ends. Twenty random cases were searched again, harder and from another seed but with the same potentials. They gave no path that was over 0.02 eV (1%) lower. The guest may push out a host atom that stays near, but the crystal has no other defect. In a real film, grain boundaries are often much faster than the lattice.", "definitions": "A migration barrier is the highest saddle of the lowest path found on which the guest can travel without end in those directions, over its lowest form. Directions are on the conventional cell's three axes. The diffusivity is a lone interstitial's, from harmonic transition-state theory for each hop found, summed over the crystal's network of them. It counts only the guest's own vibrations, and leaves out the host's, tunnelling, recrossing, expansion, melting and changes of phase. The theory fails where a barrier is under a few kT, and an error of 0.1 eV is 0.75 decades at 400 °C. The activation energy and D₀ are those of the tangent to ln D against 1/kT. The permeability is the interstitials' steady flux times a film's thickness, with 1 bar of each named gas on one side and no guest on the other. It assumes a dilute solution, surfaces in equilibrium with the gases, and that no compound of the guest forms, so under a reactive gas it's only a coefficient, to be scaled down to the guest's real activity. A relaxation volume is the defect's swelling of the crystal at a fixed shape: the rise in the cell's pressure times its volume, over the bulk modulus for an even scaling of the perfect crystal. A free crystal's can differ much where the crystal is anisotropic or its atoms shift under pressure, and a small one even in sign. The strain energy is roughly what the even swelling would release, and hasn't been taken off.", "known_errors": "We found no sound measurement for this sort of guest and host, so these values are unchecked. In tests, a still finer mesh moved barriers by up to 0.04 eV (3%) in eight cases, harder datasets at 600 eV by up to 0.01 eV (1%) in six, and a self-consistent density by as much in five. The fine mesh's own correction can be 0.2 eV (about 10%), so the path that the coarse one chose may not be quite the lowest. The cell's size wasn't tested. Relaxation volumes come from the coarse mesh, and were up to 12% off for five interstitials, and probably about 20% for copper's vacancy, though one doubtful test gave 50%. A hop that seemed to lie well under the highest had only one single point, which can miss its top.", "host": {"name": "TiAl₃", "structure": "TiAl₃ type", "space_group": "I4/mmm (139)", "r²SCAN lattice constants, Å": [3.824, 3.824, 8.559], "r²SCAN bulk modulus, under a uniform stretch with no relaxation, GPa": 115, "supercell": "108 sites, about 11 Å or more from their images", "formation energy, eV per atom": {"r²SCAN": -0.44, "r²SCAN+rVV10": -0.44, "PBEsol": -0.4, "RPBE": -0.39}, "r²SCAN mean Bader charges, e": {"Ti": 0.91, "Al": -0.31}}, "traps": "In r²SCAN, the Al vacancy binds this guest by 1.79 eV. In r²SCAN, the Ti vacancy binds this guest by 1.61 eV. Such traps lower the effective diffusivity, but not the steady permeation by interstitials.", "values": {"migration barrier within the (0 0 1) plane, eV": {"static": {"r²SCAN": 0.17, "r²SCAN+rVV10": 0.16, "PBEsol": 0.2, "RPBE": 0.16}, "with zero-point energies": {"r²SCAN": 0.15, "r²SCAN+rVV10": 0.14, "PBEsol": 0.18, "RPBE": 0.14}}, "migration barrier in all three dimensions, eV": {"static": {"r²SCAN": 0.69, "r²SCAN+rVV10": 0.69, "PBEsol": 0.6, "RPBE": 0.62}, "with zero-point energies": {"r²SCAN": 0.68, "r²SCAN+rVV10": 0.68, "PBEsol": 0.59, "RPBE": 0.61}}, "agreement": "r²SCAN, r²SCAN+rVV10, PBEsol and RPBE put the lowest static barrier from 0.16 to 0.20 eV, a spread of 24% of r²SCAN's value.", "diffusivity in the fastest direction": {"direction, in r²SCAN at 400 °C": "within the (0 0 1) plane", "log₁₀ D, with D in m²/s": {"100 °C": {"r²SCAN": -9.3, "r²SCAN+rVV10": -9.2, "PBEsol": -9.5, "RPBE": -9.1}, "400 °C": {"r²SCAN": -8.3, "r²SCAN+rVV10": -8.3, "PBEsol": -8.3, "RPBE": -8.2}, "800 °C": {"r²SCAN": -7.8, "r²SCAN+rVV10": -7.8, "PBEsol": -7.8, "RPBE": -7.7}}, "activation energy at 400 °C, eV": {"r²SCAN": 0.16, "r²SCAN+rVV10": 0.16, "PBEsol": 0.2, "RPBE": 0.15}, "log₁₀ D₀ at 400 °C, with D₀ in m²/s": {"r²SCAN": -7.1, "r²SCAN+rVV10": -7.1, "PBEsol": -6.9, "RPBE": -7.0}}, "diffusivity in the slowest direction": {"direction, in r²SCAN at 400 °C": "along [0 0 1]", "log₁₀ D, with D in m²/s": {"100 °C": {"r²SCAN": -15.7, "r²SCAN+rVV10": -15.7, "PBEsol": -14.5, "RPBE": -14.7}, "400 °C": {"r²SCAN": -11.5, "r²SCAN+rVV10": -11.5, "PBEsol": -10.9, "RPBE": -11.0}, "800 °C": {"r²SCAN": -9.6, "r²SCAN+rVV10": -9.6, "PBEsol": -9.2, "RPBE": -9.3}}, "activation energy at 400 °C, eV": {"r²SCAN": 0.69, "r²SCAN+rVV10": 0.69, "PBEsol": 0.6, "RPBE": 0.62}, "log₁₀ D₀ at 400 °C, with D₀ in m²/s": {"r²SCAN": -6.4, "r²SCAN+rVV10": -6.4, "PBEsol": -6.4, "RPBE": -6.4}}, "log₁₀ of the permeability in the fastest direction, in atoms m⁻¹ s⁻¹": {"under F₂": {"100 °C": {"r²SCAN": 34.7, "r²SCAN+rVV10": 35.6, "PBEsol": 32.5, "RPBE": 28.6}, "400 °C": {"r²SCAN": 27.2, "r²SCAN+rVV10": 27.7, "PBEsol": 26.1, "RPBE": 23.8}, "800 °C": {"r²SCAN": 23.8, "r²SCAN+rVV10": 24.1, "PBEsol": 23.2, "RPBE": 21.7}}, "under HF and H₂": {"100 °C": {"r²SCAN": -2.7, "r²SCAN+rVV10": -1.7, "PBEsol": -4.6, "RPBE": -7.1}, "400 °C": {"r²SCAN": 6.3, "r²SCAN+rVV10": 6.8, "PBEsol": 5.4, "RPBE": 3.9}, "800 °C": {"r²SCAN": 10.6, "r²SCAN+rVV10": 10.9, "PBEsol": 10.1, "RPBE": 9.1}}}}, "the lowest form, in r²SCAN": {"form": "The guest lies 1.47 Å from the nearest site, which is one of Al.", "guest's nearest atoms' distances, Å": {"Al": [1.81, 1.81], "Ti": [2.07]}, "guest's Bader charge, e": -1.04, "guest's Bader volume, Å³": 9.8, "quanta of the guest's vibrations, meV": [20, 47, 59], "relaxation volume, Å³": 11.8, "strain energy of the fixed cell, eV": 0.03, "atoms around the guest (x y z from it, Å)": "Al -1.53 -0.82 0.50; Al 0.82 1.53 0.50; Ti 0.70 -0.70 -1.82; Al -1.29 1.29 -1.91; Al 0.70 -2.68 0.44; Al 2.68 -0.70 0.44; Al 0.68 -0.68 2.65; Ti -1.26 1.26 2.59; Al -1.25 -2.59 -1.71; Al 2.59 1.25 -1.71; Al -3.15 1.25 0.41; Al -1.25 3.15 0.41"}, "the highest saddle for travel within the (0 0 1) plane, in r²SCAN": {"on a hop in which": "the guest moves 1.35 Å", "form": "The guest lies 1.51 Å from the nearest site, which is one of Al.", "guest's nearest atoms' distances, Å": {"Al": [1.84, 2.16, 2.16], "Ti": [2.02]}, "guest's Bader charge, e": -1.08, "guest's Bader volume, Å³": 9.9, "quanta of the guest's vibrations across the path, meV": [36, 53], "relaxation volume, Å³": 10.5, "strain energy of the fixed cell, eV": 0.02, "atoms around the guest (x y z from it, Å)": "Al -1.78 0.00 0.46; Ti 0.46 0.00 -1.96; Al 0.49 -2.06 0.42; Al 0.49 2.06 0.42; Al 2.53 0.00 0.41; Al 0.44 0.00 2.61; Al -1.51 -1.93 -1.84; Al -1.51 1.93 -1.84; Ti -1.49 -1.92 2.50; Ti -1.49 1.92 2.50"}, "the highest saddle for travel in all three dimensions, in r²SCAN": {"on a hop in which": "the guest moves 1.54 Å", "form": "The guest lies 1.25 Å from the nearest site, which is one of Al.", "guest's nearest atoms' distances, Å": {"Al": [1.73], "Ti": [2.12, 2.12]}, "guest's Bader charge, e": -1.01, "guest's Bader volume, Å³": 9.7, "quanta of the guest's vibrations across the path, meV": [45, 62], "relaxation volume, Å³": 12.6, "strain energy of the fixed cell, eV": 0.03, "atoms around the guest (x y z from it, Å)": "Al 0.00 -1.73 0.00; Ti 2.01 0.70 0.00; Ti -2.01 0.70 0.00; Al 0.00 0.74 2.33; Al 0.00 0.74 -2.33; Al 0.00 2.67 0.00; Al -1.93 -1.27 2.16; Al 1.93 -1.27 2.16; Al 1.93 -1.27 -2.16; Al -1.93 -1.27 -2.16"}, "path": {"about": "These hops can be repeated without end, with any steps between forms that differ by under 0.35 Å, which are taken to have no barrier and aren't listed. Energies here are r²SCAN's with the quicker settings, which can be 0.1 eV or more off, over form A, which is the lowest. A form with no energy wasn't fully relaxed in DFT, and its shape may be a learned potential's.", "forms": {"A": {"energy, eV": 0.0, "form": "The guest lies 1.47 Å from the nearest site, which is one of Al.", "guest's nearest atoms' distances, Å": {"Al": [1.81, 1.81], "Ti": [2.07]}}}, "hops": [{"from": "A", "to": "A", "in which": "the guest moves 1.15 Å", "top, eV": 0.13}, {"from": "A", "to": "A", "in which": "the guest moves 1.35 Å", "top, eV": 0.18}]}, "run_times": ["a perfect crystal, relaxed in r²SCAN in VASP, 4 runs (1 to 4 atoms): 50 to 917 s each on 32 vCPUs (AMD EPYC, Intel Xeon).", "a perfect crystal, relaxed in PBEsol in VASP, 3 runs (1 to 4 atoms): 27 to 326 s each on 32 vCPUs (AMD EPYC).", "a perfect crystal, relaxed in RPBE in VASP, 3 runs (1 to 4 atoms): 27 to 406 s each on 32 vCPUs (AMD EPYC).", "a perfect crystal, relaxed in r²SCAN+rVV10 in VASP, 3 runs (1 to 4 atoms): 52 to 873 s each on 32 vCPUs (AMD EPYC).", "a reference gas, relaxed in r²SCAN in VASP, with its vibrations, 3 runs (2 atoms): 197 to 355 s each on 16 vCPUs (AMD EPYC, Intel Xeon).", "a reference gas, relaxed in PBEsol in VASP, with its vibrations, 3 runs (2 atoms): 142 to 195 s each on 16 vCPUs (AMD EPYC, Intel Xeon).", "a reference gas, relaxed in RPBE in VASP, with its vibrations, 3 runs (2 atoms): 90 to 153 s each on 16 vCPUs (AMD EPYC).", "a reference gas, relaxed in r²SCAN+rVV10 in VASP, with its vibrations, 3 runs (2 atoms): 550 to 829 s each on 16 vCPUs (AMD EPYC).", "single points in r²SCAN and r²SCAN+rVV10 in VASP, with Bader charges by critic2, and r²SCAN's levels on the fine mesh, 7 runs (108 to 109 atoms): 1,682 to 6,347 s each on 32 vCPUs (AMD EPYC, Intel Xeon).", "a PBEsol single point in VASP, on the coarse mesh, 7 runs (108 to 109 atoms): 355 to 643 s each on 16 vCPUs (AMD EPYC, Intel Xeon).", "a RPBE single point in VASP, on the coarse mesh, 7 runs (108 to 109 atoms): 460 to 962 s each on 16 vCPUs (AMD EPYC, Intel Xeon).", "a search for forms and paths with the learned potential PET-MAD-S 1.6, which only proposes structures (109 atoms): 961 s on 8 vCPUs (Intel Xeon).", "a search for forms and paths with the learned potential PET-OMat-S 1.0, which only proposes structures (109 atoms): 595 s on 8 vCPUs (Intel Xeon).", "the choice of the next runs, with any further paths from the learned potential PET-MAD-S 1.6, 5 runs: 2 to 3 s each on 4 vCPUs (AMD EPYC, Intel Xeon).", "a r²SCAN single point in VASP, to screen a proposed structure, 12 runs (109 atoms): 346 to 725 s each on 16 vCPUs (AMD EPYC, Intel Xeon).", "a r²SCAN relaxation in VASP, with the guest's force constants, 3 runs (109 atoms): 1,292 to 2,548 s each on 32 vCPUs (AMD EPYC, Intel Xeon).", "a r²SCAN search for a saddle in VASP, with the guest's force constants and a descent to its ends, 5 runs (109 atoms): 1,243 to 3,164 s each on 32 vCPUs (AMD EPYC, Intel Xeon).", "PBEsol single points in VASP, with and without spin, 2 runs (109 atoms): 1,239 to 1,536 s each on 16 vCPUs (AMD EPYC)."]}